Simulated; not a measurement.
{"series": "Sn at the grain boundaries of Ru (hcp)", "what_changes": "the boundary", "about": "These values are gathered from the members' own records, and the series may have further members that aren't given here. A pair of members is compared in the methods that have both. The methods disagree on it if two put it in opposite orders, each by more than any stated margin, and it's otherwise too close to tell if one is within that margin. Signs are counted likewise. A percentage is null where the mean size is within the margin. Agreement between methods doesn't show that they're right.", "quantities": [{"quantity": "segregation energy, in eV: the guest's lowest form at the boundary less its lowest in the bulk, so negative where it's bound", "methods_and_checks": ["r²SCAN relaxations, from a learned potential's search, with the other methods as single points on those structures, scaled to their own lattices. They're at 0 K, with one guest in a small periodic cell. In our tests on 14 cases in metals, twice the area moved the lowest segregation energy by 0.04 eV on average (6% of the mean size, and at most 0.20 eV), and the change in the work of separation by 0.05 eV on average (5% of the mean size, and at most 0.39 eV). Harder searches on other potentials found a form over 0.05 eV lower, in the bulk or at the boundary, in none of 40 random cases, and on the faces in 1 of 40. This sort missed its lab check, of segregation energies in metals. Differences between guests' enthalpies in one metal were off by 0.43 eV, or 139% of their measured size. The median of three of our higher-energy boundaries stood for a polycrystal. Ours is the lowest site's energy at 0 K, while a measurement is made hot, and averages over many sites."], "members": [{"member": "Σ13 (31-40)[0001] symmetric tilt boundary", "r²SCAN": -1.17, "PBEsol": -1.22, "RPBE": -1.12}, {"member": "(10-11)[1-210] symmetric tilt boundary", "r²SCAN": -0.23, "PBEsol": -0.25, "RPBE": -0.23}, {"member": "(11-22)[1-100] symmetric tilt boundary", "r²SCAN": -0.56, "PBEsol": -0.58, "RPBE": -0.53}, {"member": "(10-13)[1-210] symmetric tilt boundary", "r²SCAN": -0.82, "PBEsol": -0.85, "RPBE": -0.78}, {"member": "(10-12)[1-210] symmetric tilt boundary", "r²SCAN": -0.5, "PBEsol": -0.55, "RPBE": -0.5}, {"member": "(11-21)[1-100] symmetric tilt boundary", "r²SCAN": -0.53, "PBEsol": -0.55, "RPBE": -0.5}, {"member": "(20-21)[1-210] symmetric tilt boundary", "r²SCAN": -1.01, "PBEsol": -1.03, "RPBE": -0.95}, {"member": "Σ7 (0001) twist boundary", "r²SCAN": -0.76, "PBEsol": -0.78, "RPBE": -0.72}, {"member": "Σ7 (21-30)[0001] symmetric tilt boundary", "r²SCAN": -1.57, "PBEsol": -1.64, "RPBE": -1.5}, {"member": "(11-23)[1-100] symmetric tilt boundary", "r²SCAN": -1.34, "PBEsol": -1.39, "RPBE": -1.28}, {"member": "(21-31) twin boundary", "r²SCAN": -1.15, "PBEsol": -1.24, "RPBE": -1.13}, {"member": "(11-24)[1-100] symmetric tilt boundary", "r²SCAN": -1.13, "PBEsol": -1.18, "RPBE": -1.08}], "agreement": {"margin": 0.05, "all methods": {"on_each_member's_sign": {"agree": 12, "disagree": 0}, "on_each_pair's_order": {"agree": 60, "disagree": 0, "too_close_to_tell": 6}}, "PBEsol against r²SCAN": {"on_each_member's_sign": {"agree": 12, "disagree": 0}, "on_each_pair's_order": {"agree": 60, "disagree": 0, "too_close_to_tell": 6}, "mean_difference": -0.0408, "mean_absolute_difference_as_percent_of_the_mean_size": 4.5, "mean_absolute_difference_in_changes_between_members_as_percent_of_their_mean_size": 5.4}, "RPBE against r²SCAN": {"on_each_member's_sign": {"agree": 12, "disagree": 0}, "on_each_pair's_order": {"agree": 60, "disagree": 0, "too_close_to_tell": 6}, "mean_difference": 0.0375, "mean_absolute_difference_as_percent_of_the_mean_size": 4.2, "mean_absolute_difference_in_changes_between_members_as_percent_of_their_mean_size": 5.6}}}, {"quantity": "change in the ideal work of separation, in eV for each guest, when the boundary is parted into two free faces, with the guest in its lowest form on or just under either face", "methods_and_checks": ["r²SCAN relaxations, from a learned potential's search, with the other methods as single points on those structures, scaled to their own lattices. They're at 0 K, with one guest in a small periodic cell. In our tests on 14 cases in metals, twice the area moved the lowest segregation energy by 0.04 eV on average (6% of the mean size, and at most 0.20 eV), and the change in the work of separation by 0.05 eV on average (5% of the mean size, and at most 0.39 eV). Harder searches on other potentials found a form over 0.05 eV lower, in the bulk or at the boundary, in none of 40 random cases, and on the faces in 1 of 40. This sort passed its lab check, of the sign of a guest's effect on cohesion in metals. Most of those measurements are loose, and the size of the change is unchecked."], "members": [{"member": "Σ13 (31-40)[0001] symmetric tilt boundary", "note": "In r²SCAN and RPBE, on the faces, the cell without the guest is magnetic, which may be an artefact.", "r²SCAN": -1.82, "PBEsol": -1.91, "RPBE": -1.69}, {"member": "(10-11)[1-210] symmetric tilt boundary", "r²SCAN": -2.46, "PBEsol": -2.52, "RPBE": -2.28}, {"member": "(11-22)[1-100] symmetric tilt boundary", "note": "In r²SCAN, on the faces, the cell without the guest is magnetic, which may be an artefact.", "r²SCAN": -2.32, "PBEsol": -2.38, "RPBE": -2.16}, {"member": "(10-13)[1-210] symmetric tilt boundary", "note": "In r²SCAN, on the faces, the cell without the guest is magnetic, which may be an artefact.", "r²SCAN": -2.08, "PBEsol": -2.15, "RPBE": -1.94}, {"member": "(10-12)[1-210] symmetric tilt boundary", "r²SCAN": -2.44, "PBEsol": -2.47, "RPBE": -2.26}, {"member": "(11-21)[1-100] symmetric tilt boundary", "note": "In r²SCAN, on the faces, the cell without the guest is magnetic, which may be an artefact.", "r²SCAN": -2.62, "PBEsol": -2.72, "RPBE": -2.47}, {"member": "(20-21)[1-210] symmetric tilt boundary", "note": "In r²SCAN, on the faces, the cell without the guest is magnetic, which may be an artefact.", "r²SCAN": -1.73, "PBEsol": -1.77, "RPBE": -1.6}, {"member": "Σ7 (0001) twist boundary", "r²SCAN": -1.81, "PBEsol": -1.83, "RPBE": -1.67}, {"member": "Σ7 (21-30)[0001] symmetric tilt boundary", "note": "In r²SCAN, PBEsol and RPBE, on the faces, the cell without the guest is magnetic, which may be an artefact.", "r²SCAN": -1.35, "PBEsol": -1.53, "RPBE": -1.33}, {"member": "(11-23)[1-100] symmetric tilt boundary", "note": "In r²SCAN, on the faces, the cell without the guest is magnetic, which may be an artefact.", "r²SCAN": -1.78, "PBEsol": -1.83, "RPBE": -1.64}, {"member": "(21-31) twin boundary", "note": "In r²SCAN, on the faces, the cell without the guest is magnetic, which may be an artefact.", "r²SCAN": -1.95, "PBEsol": -2.01, "RPBE": -1.81}, {"member": "(11-24)[1-100] symmetric tilt boundary", "note": "In r²SCAN, on the faces, the cell without the guest is magnetic, which may be an artefact.", "r²SCAN": -2.03, "PBEsol": -2.2, "RPBE": -2.02}], "agreement": {"margin": 0.05, "all methods": {"on_each_member's_sign": {"agree": 12, "disagree": 0}, "on_each_pair's_order": {"agree": 60, "disagree": 0, "too_close_to_tell": 6}}, "PBEsol against r²SCAN": {"on_each_member's_sign": {"agree": 12, "disagree": 0}, "on_each_pair's_order": {"agree": 60, "disagree": 0, "too_close_to_tell": 6}, "mean_difference": -0.0775, "mean_absolute_difference_as_percent_of_the_mean_size": 3.8, "mean_absolute_difference_in_changes_between_members_as_percent_of_their_mean_size": 12.8}, "RPBE against r²SCAN": {"on_each_member's_sign": {"agree": 12, "disagree": 0}, "on_each_pair's_order": {"agree": 60, "disagree": 0, "too_close_to_tell": 6}, "mean_difference": 0.127, "mean_absolute_difference_as_percent_of_the_mean_size": 6.2, "mean_absolute_difference_in_changes_between_members_as_percent_of_their_mean_size": 12.7}}}]}